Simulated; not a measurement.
{"material": "P6₃/mmc Ta₃AlC₂(0001) on Fm-3m Na₂Se(111)", "family": "metals on semiconductors and insulators", "design": {"substrate": "Na2Se", "film": "Ta3AlC2", "fit": 1}, "method": "One abrupt interface between two stoichiometric slabs in vacuum, at 0 K, with the film strained to the substrate. Indices are on the axes of each space group's standard setting. Each crystal was relaxed beforehand in r²SCAN+rVV10 in VASP. The learned potential PET-MAD ranked its faces and endings, and with D3 chose the arrangement, and but for magnetic metals and some other magnets set the film's thinning and inner displacements and each slab's far face, which DFT holds as they are. r²SCAN+rVV10 in our DFT code (PAW, 480 eV, dipole correction) relaxed up to 6 Å on each side of the interface, and the same atoms of each slab alone, for up to three pairs of endings. The values are those of the pair with the highest work of separation less the cost of its two cuts, which is the potential's less what the bare slabs gain in DFT. Band edges are those of the unstrained bulk crystals in HSE06, plus any spin–orbit shift from r²SCAN in VASP, lined up by the atoms' potentials in each slab's middle, and followed to the interface along any field there.", "check_against_measurements": {"summary": "The barriers were compared with published measurements on 249 pairs, whatever face was measured and with a pair's two barriers related by its measured gap, and were 0.45 eV off for electrons and 0.53 for holes (root mean square), with the largest misses on wide gaps. Their differences between two substrates under one metal beat predicting none, though for electrons only narrowly without the gaps of over 5 eV, but those between two metals on one substrate didn't: they were 0.44 eV off against 0.38, though 70% of those measured at 0.2 eV or more had the right sign. The works were compared with those of 62 pairs, mostly from liquid drops on ceramics or glass and then raised by 28% (the median by which the solid metals' calculated surface energies exceed their liquids' measured surface tensions), and were 0.76 J/m² too high on average, most of all on nitrides, SiC and diamond, and their differences were worse than predicting none (1.04 against 0.54 J/m²). The dipole is unchecked. Where two metals' barriers were calculated to differ by 0.65 eV or more, the measured difference was typically a third of that, so a ranking of metals is the calculation's, and may not hold in real contacts. The 25 electron barriers that were calculated at 0.6 eV or less, with 1.5 eV or more for holes, were 0.5 eV too low on average. About a fifth of the library was added after this comparison: most of its magnets, ordered alloys and semimetals, every crystal of over 24 atoms, and those with Pr, Nd or a noble gas. Eleven electron barriers with those metals, seven of them Cr's, were then 0.77 eV off, or 0.43 without Cr on BN, which was 2.2 eV too low. Three more were stopped unfinished.", "properties": {"electron barrier": {"bar": "missed, with an error in a change of substrate of 0.63 eV, against a bar of 0.40 and 1.31 for predicting no change", "least_change_taken_as_resolved": "0.65 eV"}, "hole barrier": {"bar": "missed, with an error in a change of substrate of 0.80 eV, against a bar of 0.40 and 1.71 for predicting no change", "least_change_taken_as_resolved": "0.8 eV"}}, "failed": {"a barrier's change between two metals on one substrate": "an error of 0.44 eV, against a bar of 0.40 and 0.38 for predicting no change", "work of separation": "an error in a change of 1.04 J/m², against a bar of 0.45 and 0.54 for predicting no change"}}, "known_limit": "Against measurements of liquid metals on crystals with a gap, this method's works of separation did worse than predicting no change. They are those of ideal, clean faces, and can be many times the measured ones, above all on diamond, SiC and nitrides. Our DFT code often warns that a k-mesh, which is shifted off Γ, lacks the crystal's symmetry. For 107 bulk crystals with that warning, the HSE06 gaps were within 0.1 eV of VASP's. Its effect on the slabs is untested.", "warnings": ["Nothing tests how far the two crystals would react in time, or whether this interface could be grown. Other faces, endings or oxygen contents can give very different values."], "caution": "Some of these results are doubtful; see the notes after them.", "substrate": {"formula": "Na2Se", "space_group": "Fm-3m", "lattice_lengths_A": [6.736, 6.736, 6.736], "face": "(111)", "cells_in_the_ending": 1, "outer_planes_before_relaxing": "Na, Se at 1.0 Å, Na at 1.9 Å", "on_the_relaxed_bare_face": "each element's outermost atom lies at a depth of 0.0 Å for Na and 0.9 Å for Se", "hse06_gap_eV": 2.95, "r2scan_rvv10_gap_without_spin_orbit_coupling_eV": 2.66, "spin_orbit_coupling_included": true, "bare_ionisation_energy_eV": 4.51, "bare_electron_affinity_eV": 1.57}, "film": {"formula": "Ta3AlC2", "space_group": "P6_3/mmc", "lattice_lengths_A": [3.081, 3.081, 19.154], "face": "(0001)", "cells_in_the_ending": 1, "outer_planes_before_relaxing": "Ta, C at 1.3 Å, Ta at 2.6 Å", "on_the_relaxed_bare_face": "each element's outermost atom lies at a depth of 0.0 Å for Ta, 1.2 Å for C and 7.2 Å for Al", "note": "The lattice lengths are the unstrained crystal's, and the bare levels the strained film's.", "bare_work_function_eV": 5.08}, "fit": "7 cells of Ta₃AlC₂(0001) on 3 of Na₂Se(111), with [5-4-10] along [1-21], in 58.9 Å² and 129 atoms; the film is strained by +1.2% and +1.2% in the plane and −0.9% along its normal", "values": {"electron_barrier_eV": 0.05, "hole_barrier_eV": 2.9, "work_of_separation_J_per_m2": 0.92, "shortest_distance_across_A": 2.7, "interface_dipole_eV": 3.46}, "standard_errors": {"electron_barrier_eV": 0.2, "hole_barrier_eV": 0.2, "interface_dipole_eV": 0.2}, "definitions": {"electron_barrier_eV": "The substrate's conduction edge less the Fermi level.", "hole_barrier_eV": "The Fermi level less the substrate's valence edge.", "work_of_separation_J_per_m2": "The energy to part the interface into two relaxed slabs, with the film still strained.", "shortest_distance_across_A": "The shortest distance between an atom of the substrate and one of the film.", "interface_dipole_eV": "How far joining raises the film's levels against the substrate's, from where a common vacuum level puts them.", "standard_errors": "Rough allowances for tied endings, a field in a slab, charge in r²SCAN's bands or a semimetal's gap on the k-mesh. They aren't statistical, and leave out the method's own error."}, "search": ["the learned potential PET-MAD, with D3's dispersion, relaxed 32 placings of 2 pairs of endings, and has a work of separation of 0.79 J/m² for this one", "Na₂Se ends, before relaxing and in one cell of its face, in Na, Se at 1.0 Å, Na at 1.9 Å", "Ta₃AlC₂ ends, before relaxing and in one cell of its face, in Ta, C at 1.3 Å, Ta at 2.6 Å"], "other_endings": ["in the same DFT with Ta₃AlC₂ ending in Al, Ta at 2.2 Å, which ranks 0.54 J/m² behind: electron barrier 0.26 eV, hole barrier 2.68 eV, dipole +2.39 eV and work of separation 0.41 J/m², with a bare work function of 4.22 eV for Ta₃AlC₂ and Al–Se nearest across (its joined cell's furthest atom, of Se, moved 1.34 Å; less sure, for a rearranged joined cell)"], "bonding": "shortest distance across 2.70 Å (Ta–Se, the film's atom first); contacts within 1.17 times their covalent radii and 0.7 Å of both atoms' shortest: Ta–Se 5.1 per nm² at 2.70–2.73 Å, Ta–Na 15.3 per nm² at 3.20–3.80 Å", "structure": {"cell_A": [[0.0, 8.249, 0.0], [-7.144, -4.125, 0.0], [0.0, 0.0, 50.4]], "symbols": "Na Se Na Na Se Na Na Se Na Na Se Na Na Se Na Na Se Na Na Se Na Na Se Na Na Se Na Na Se Na Na Se Na Na Se Na Na Se Na Na Se Na Na Se Na Al Ta C Ta C Ta Al Ta C Ta C Ta Al Ta C Ta C Ta Al Ta C Ta C Ta Al Ta C Ta C Ta Al Ta C Ta C Ta Al Ta C Ta C Ta Al Ta C Ta C Ta Al Ta C Ta C Ta Al Ta C Ta C Ta Al Ta C Ta C Ta Al Ta C Ta C Ta Al Ta C Ta C Ta Al Ta C Ta C Ta", "substrate_atoms": 45, "positions_from_the_learned_potential_A": [[-2.38, 1.38, 6.81], [-4.76, 2.75, 7.68], [-4.75, 0.01, 8.7], [-4.77, 2.75, 10.63], [-4.76, -0.0, 11.6], [-2.38, 1.37, 12.57], [-4.76, -0.0, 14.52], [-2.38, 1.37, 15.49], [-4.76, 2.75, 16.46], [-2.38, 1.37, 18.41], [-4.76, 2.75, 19.38], [-4.76, 0.0, 20.24], [-4.71, 2.77, 22.29], [-4.76, -0.02, 23.04], [-2.42, 1.11, 24.15], [-4.76, 5.5, 6.81], [-7.14, -1.37, 7.68], [-7.13, -4.12, 8.7], [-0.01, 2.75, 10.63], [0.0, 0.0, 11.6], [-4.76, -2.75, 12.57], [0.0, 0.0, 14.52], [-4.76, -2.75, 15.49], [-7.14, -1.37, 16.46], [-4.76, -2.75, 18.41], [-0.0, 2.75, 19.38], [-0.0, 0.0, 20.29], [-0.05, 2.75, 22.29], [-7.13, 4.1, 23.16], [-4.94, -2.6, 24.14], [-7.14, 1.38, 6.81], [-2.37, 6.88, 7.68], [-2.37, 4.13, 8.7], [-2.39, -1.38, 10.63], [-2.38, 4.12, 11.6], [-7.14, 1.37, 12.57], [-2.38, 4.12, 14.52], [0.0, 5.5, 15.49], [-2.38, -1.37, 16.46], [0.0, 5.5, 18.41], [-2.38, -1.37, 19.38], [-2.38, 4.12, 20.28], [-2.36, 6.8, 22.29], [-2.37, 4.11, 23.73], [-6.91, 1.44, 24.14], [-0.32, 1.73, 43.59], [-7.12, 4.09, 41.41], [-5.76, -2.98, 40.2], [-0.32, 1.73, 38.89], [-7.12, 4.09, 37.6], [-5.76, -2.98, 36.35], [-0.32, 1.73, 34.15], [-5.76, -2.98, 31.95], [-7.12, 4.09, 30.72], [-0.31, 1.72, 29.4], [-5.77, -2.99, 28.08], [-7.12, 4.1, 26.82], [-4.4, -1.81, 43.59], [-4.06, 4.68, 41.41], [-2.7, 5.86, 40.2], [-4.4, -1.8, 38.89], [-4.06, 4.68, 37.6], [-2.7, 5.86, 36.35], [-4.4, -1.8, 34.15], [-2.7, 5.86, 31.95], [-4.07, 4.67, 30.72], [-4.41, -1.82, 29.43], [-2.7, 5.87, 28.13], [-4.04, 4.68, 26.96], [-5.42, 3.5, 43.59], [-5.08, 1.74, 41.41], [-3.72, 2.91, 40.2], [-5.42, 3.5, 38.89], [-5.08, 1.73, 37.6], [-3.72, 2.91, 36.35], [-5.42, 3.5, 34.15], [-3.72, 2.91, 31.95], [-5.08, 1.74, 30.71], [-5.44, 3.5, 29.4], [-3.73, 2.91, 28.13], [-5.07, 1.72, 26.95], [-1.34, 7.03, 43.59], [-1.0, 5.27, 41.41], [-6.78, 2.32, 40.2], [-1.34, 7.04, 38.89], [-1.0, 5.27, 37.6], [-6.78, 2.32, 36.35], [-1.34, 7.03, 34.15], [-6.78, 2.32, 31.95], [-1.0, 5.28, 30.72], [-1.33, 7.06, 29.4], [-6.79, 2.34, 28.08], [-1.01, 5.26, 26.96], [-2.36, 4.09, 43.59], [-2.02, 2.33, 41.41], [-0.66, 3.5, 40.2], [-2.36, 4.09, 38.89], [-2.02, 2.32, 37.6], [-0.66, 3.5, 36.35], [-2.36, 4.09, 34.15], [-0.66, 3.5, 31.95], [-2.01, 2.32, 30.72], [-2.36, 4.09, 29.43], [-0.65, 3.5, 28.13], [-2.03, 2.34, 26.96], [-3.38, 1.14, 43.59], [-3.04, -0.62, 41.41], [-1.68, 0.56, 40.2], [-3.38, 1.14, 38.89], [-3.04, -0.62, 37.6], [-1.68, 0.56, 36.35], [-3.38, 1.14, 34.15], [-1.68, 0.56, 31.95], [-3.04, -0.63, 30.71], [-3.37, 1.15, 29.43], [-1.66, 0.56, 28.08], [-3.07, -0.62, 26.96], [-6.44, 0.55, 43.59], [-6.1, -1.21, 41.41], [-4.74, -0.03, 40.2], [-6.44, 0.55, 38.89], [-6.1, -1.21, 37.6], [-4.74, -0.03, 36.35], [-6.44, 0.55, 34.15], [-4.74, -0.03, 31.95], [-6.11, -1.21, 30.71], [-6.45, 0.57, 29.43], [-4.74, -0.03, 28.15], [-6.09, -1.19, 26.95]], "relaxed_positions_A": [[-2.38, 1.38, 6.81], [-4.76, 2.75, 7.68], [-4.75, 0.01, 8.7], [-4.77, 2.75, 10.63], [-4.76, 0.0, 11.6], [-2.38, 1.37, 12.57], [-4.76, 0.0, 14.52], [-2.38, 1.37, 15.49], [-4.76, 2.75, 16.46], [-2.38, 1.37, 18.41], [-4.76, 2.75, 19.38], [-4.77, -0.0, 20.36], [-4.89, 2.66, 22.37], [-4.76, -0.01, 23.2], [-2.34, 0.93, 24.79], [-4.76, 5.5, 6.81], [-7.14, -1.37, 7.68], [-7.13, -4.12, 8.7], [-0.01, 2.75, 10.63], [0.0, 0.0, 11.6], [-4.76, -2.75, 12.57], [0.0, 0.0, 14.52], [-4.76, -2.75, 15.49], [-7.14, -1.37, 16.46], [-4.76, -2.75, 18.41], [0.0, 2.75, 19.38], [0.0, 0.0, 20.35], [0.11, 2.68, 22.38], [-7.14, 4.12, 23.17], [-5.15, -2.59, 24.78], [-7.14, 1.38, 6.81], [-2.37, 6.88, 7.68], [-2.37, 4.13, 8.7], [-2.39, -1.38, 10.63], [-2.38, 4.12, 11.6], [-7.14, 1.37, 12.57], [-2.38, 4.12, 14.52], [0.0, 5.5, 15.49], [-2.38, -1.37, 16.46], [0.0, 5.5, 18.41], [-2.38, -1.37, 19.38], [-2.38, 4.12, 20.05], [-2.39, 7.02, 22.37], [-2.36, 4.12, 25.6], [-6.78, 1.63, 24.79], [-0.31, 1.78, 44.34], [-7.11, 4.14, 42.17], [-5.75, -2.93, 40.95], [-0.31, 1.78, 39.65], [-7.11, 4.14, 38.35], [-5.75, -2.93, 37.11], [-0.31, 1.78, 34.9], [-5.75, -2.93, 32.7], [-7.12, 4.13, 31.46], [-0.33, 1.77, 30.13], [-5.79, -2.95, 28.84], [-7.14, 4.12, 27.62], [-4.39, -1.76, 44.34], [-4.05, 4.73, 42.17], [-2.69, 5.91, 40.95], [-4.39, -1.75, 39.65], [-4.05, 4.73, 38.35], [-2.69, 5.91, 37.11], [-4.39, -1.76, 34.9], [-2.69, 5.91, 32.7], [-4.06, 4.72, 31.46], [-4.4, -1.77, 30.16], [-2.7, 5.89, 28.83], [-4.07, 4.72, 27.65], [-5.41, 3.55, 44.34], [-5.07, 1.79, 42.17], [-3.71, 2.96, 40.95], [-5.41, 3.55, 39.65], [-5.07, 1.78, 38.35], [-3.71, 2.96, 37.11], [-5.41, 3.55, 34.9], [-3.71, 2.96, 32.7], [-5.08, 1.78, 31.46], [-5.42, 3.55, 30.14], [-3.72, 2.96, 28.83], [-5.12, 1.74, 27.68], [-1.33, 7.08, 44.34], [-0.99, 5.32, 42.17], [-6.77, 2.37, 40.95], [-1.33, 7.08, 39.65], [-0.99, 5.32, 38.35], [-6.77, 2.37, 37.11], [-1.33, 7.08, 34.9], [-6.77, 2.37, 32.7], [-1.0, 5.31, 31.47], [-1.34, 7.07, 30.14], [-6.77, 2.38, 28.85], [-1.02, 5.3, 27.64], [-2.35, 4.14, 44.34], [-2.01, 2.37, 42.17], [-0.65, 3.55, 40.95], [-2.35, 4.14, 39.65], [-2.01, 2.37, 38.35], [-0.65, 3.55, 37.11], [-2.35, 4.14, 34.9], [-0.65, 3.55, 32.7], [-2.02, 2.37, 31.46], [-2.37, 4.13, 30.16], [-0.67, 3.54, 28.82], [-2.04, 2.37, 27.64], [-3.37, 1.19, 44.34], [-3.03, -0.57, 42.17], [-1.67, 0.6, 40.95], [-3.37, 1.19, 39.65], [-3.03, -0.58, 38.35], [-1.67, 0.6, 37.11], [-3.37, 1.19, 34.9], [-1.67, 0.6, 32.7], [-3.04, -0.58, 31.47], [-3.38, 1.19, 30.14], [-1.67, 0.58, 28.84], [-3.07, -0.56, 27.68], [-6.43, 0.6, 44.34], [-6.09, -1.16, 42.17], [-4.73, 0.02, 40.95], [-6.43, 0.6, 39.65], [-6.09, -1.16, 38.35], [-4.73, 0.01, 37.11], [-6.43, 0.6, 34.9], [-4.73, 0.01, 32.7], [-6.11, -1.17, 31.47], [-6.45, 0.59, 30.16], [-4.75, 0.0, 28.86], [-6.08, -1.18, 27.68]], "largest_force_eV_per_A": 0.052}, "notes_on_the_results": {"warnings": ["The Fermi level has reached r²SCAN's own conduction band, whose carriers hold it back, so the barriers are less sure. The edges are read just behind the relaxed atoms.", "The joined cell has rearranged, moving an atom of Se in Na₂Se by 2.3 Å, and another search could end elsewhere.", "The crystals have begun to react or mix, and the values include that. These atoms have lost at least half of their shortest bonds to their own crystal, and are bonded to the other: 1 Se of Na₂Se (from Na to Ta)."]}, "run_times": ["structure search with the learned potential PET-MAD and D3 (129 atoms): 214 s on 16 vCPUs (AMD EPYC).", "r²SCAN+rVV10 potentials and edges of a bulk crystal in our DFT code (3 atoms): 4 s on 16 vCPUs (AMD EPYC).", "HSE06 band edges of a bulk crystal in our DFT code (3 atoms): 5 s on 16 vCPUs (AMD EPYC).", "r²SCAN+rVV10 relaxation of a slab in our DFT code, 6 runs (45 to 129 atoms): 36 to 888 s each on 16 vCPUs (Intel Xeon).", "r²SCAN+rVV10 single point of a slab in our DFT code, 2 runs (129 atoms): 208 to 224 s each on 60 vCPUs (Intel Xeon).", "r²SCAN+rVV10 single point of a slab in our DFT code, 3 runs (45 to 84 atoms): 95 to 178 s each on 16 vCPUs (Intel Xeon)."]}